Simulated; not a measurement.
{"property": "segregation of a dopant, solute or vacancy to a planar fault", "host": "GaP", "host_structure": "zinc-blende", "fault": "antiphase boundary on (1 1 0)", "guest": "Ti on a site of Ga, at a charge of +1", "series": ["Guests on sites of Ga at the antiphase boundary on (1 1 0) in zinc-blende GaP"], "definition": "A segregation energy is that of the cell with the guest at a site, less that with it at the reference, 8.7 Å from the fault's middle. A negative one means that the fault binds the guest. The two elements change places across the boundary, so that as built like atoms bond, as many of each. As the clean fault relaxed, its two sides moved 0.4 Å sideways from the ideal structure's. The cell has a uniform background of opposite charge, and no free carriers. The record is for this charge alone, which needn't be the stable one.", "method": "r²SCAN in VASP 6.6.1, with plane waves and PAW, in a fixed periodic cell of 216 sites, in which the faults lie 17 Å apart and the guest 10.9 Å from its images. The learned potential PET-MAD, which knows no charge, relaxed 20 starts, with the guest or its neighbours pushed off each site. r²SCAN relaxed every atom, from each ideal site, shaken and without symmetry. It took the PAW files P, Ga and Ti_sv, and our own optimiser moved the atoms. Any Bader charges are critic2's, on VASP's grid, and any moments are within the PAW spheres. The plane waves had a cutoff of 350 eV, with Gaussian smearing of 0.01 eV, and energies are taken to zero width. The k-mesh was 2×2×1, shifted off Γ. Each final structure was run with and without spin, unless it had closed shells and a gap of over 0.4 eV, and the lower state kept. HSE06 and PBEsol repeated the main sites as single points on r²SCAN's structures, at 350 and 350 eV. The structures were scaled by 1.001 for PBEsol, which brings the pure host to that functional's own volume. HSE06 began from r²SCAN's spin, at the one k-point (¼, ¼, ¼) and with a coarser grid for the orbitals, and its energies add r²SCAN's change from those to its own mesh and grid. There is no spin–orbit coupling, and no vibration or temperature. Neighbours are listed out to 2.89 Å, or to 1.22 times the nearest one's distance if that is more. The clean fault's and the perfect crystal's values are from smaller cells, with their own meshes and cutoffs. VASP's warning BRMIX is harmless where it comes from starting a charged cell with neutral atoms' densities.", "known_errors": "No segregation energy has been checked against a measurement. Wider or longer cells moved ten guests' energies by 0.003 eV (3%) on average, and at most by 0.019. A search with about three times the starts, and harder shakes, changed one of 32 cases drawn at random by over 0.01 eV: an interstitial H, by 0.08. None of those guests had a lone pair. Any checks and tests that are quoted were made in another program, our DFT code, on like cells. On 33 cases in semiconductors, the two programs' segregation energies differed on average by 0.005 eV (2%) in r²SCAN and 0.004 (2%) in HSE06, and at most by 0.04 of 1.5 eV.", "segregation_energy_on_the_site_nearest_the_fault's_middle_eV": {"r2SCAN": 0.615, "HSE06": 0.545, "PBEsol": 0.648}, "agreement": "The methods agree on the sign. They span 0.103, or 17% of their mean size.", "lowest_site_near_the_fault": {"height_ang": -2.88, "segregation_energy_eV": {"r2SCAN": -0.08, "HSE06": -0.061, "PBEsol": -0.072}}, "sites": [{"height_ang": -0.92, "segregation_energy_eV": {"r2SCAN": 0.615, "HSE06": 0.545, "PBEsol": 0.648}, "r2SCAN": {"without_the_guest": {"neighbours_ang": "1 P at 2.362, 2 P at 2.398, 1 Ga at 2.407"}, "neighbours_ang": "1 P at 2.367, 2 P at 2.420, 1 Ga at 2.612", "move_off_the_site_ang": 0.22, "bader_charge_e": 1.4, "gap_on_a_mesh_that_misses_the_band_edges_eV": 0.3}}, {"height_ang": -2.88, "segregation_energy_eV": {"r2SCAN": -0.08, "HSE06": -0.061, "PBEsol": -0.072}, "r2SCAN": {"without_the_guest": {"neighbours_ang": "2 P at 2.364, 1 P at 2.380, 1 P at 2.406"}, "neighbours_ang": "2 P at 2.391, 1 P at 2.401, 1 P at 2.445", "move_off_the_site_ang": 0.04, "bader_charge_e": 1.6, "gap_on_a_mesh_that_misses_the_band_edges_eV": 0.26}}, {"height_ang": -4.86, "segregation_energy_eV": {"r2SCAN": -0.056}, "r2SCAN": {"without_the_guest": {"neighbours_ang": "1 P at 2.353, 1 P at 2.359, 2 P at 2.367"}, "neighbours_ang": "1 P at 2.378, 3 P at 2.397", "move_off_the_site_ang": 0.03, "bader_charge_e": 1.6, "gap_on_a_mesh_that_misses_the_band_edges_eV": 0.41}}, {"height_ang": -6.76, "segregation_energy_eV": {"r2SCAN": 0.011}, "r2SCAN": {"without_the_guest": {"neighbours_ang": "2 P at 2.367, 2 P at 2.375"}, "neighbours_ang": "2 P at 2.393, 1 P at 2.398, 1 P at 2.404", "move_off_the_site_ang": 0.02, "bader_charge_e": 1.6, "gap_on_a_mesh_that_misses_the_band_edges_eV": 0.39}}, {"height_ang": 8.7, "role": "the reference", "stands_at_eV": 0.0, "r2SCAN": {"without_the_guest": {"neighbours_ang": "2 P at 2.361, 2 P at 2.368"}, "neighbours_ang": "2 P at 2.388, 2 P at 2.396", "move_off_the_site_ang": 0.01, "bader_charge_e": 1.6, "gap_on_a_mesh_that_misses_the_band_edges_eV": 0.47}}], "clean_fault_r2SCAN": {"energy_mJ_per_m2": 569, "expansion_along_the_normal_ang": 0.016, "volume_for_each_site_ang3": 20.44}, "perfect_crystal_r2SCAN": {"space_group": "F-43m (216)", "unstrained_cell_to_which_the_indices_refer": {"a_ang": 5.466, "b_ang": 5.466, "c_ang": 5.466, "alpha": 90.0, "beta": 90.0, "gamma": 90.0}, "bulk_modulus_at_fixed_shape_and_sites_GPa": 91, "unstrained_gap_on_its_own_denser_mesh_eV": 1.9}, "structures_r2SCAN": {"about": "The atoms are those nearest the guest, in Å from it, with z along the fault's normal.", "cell_ang": [[0.0, 10.933, 0.0], [-11.596, 0.0, 0.0], [0.0, 0.0, 34.819]], "at_a_height_of_-0.92_ang": ["Ti 0.000 0.000 0.000", "P -0.002 -1.466 -1.859", "P 2.027 1.313 0.130", "P -2.029 1.312 0.129", "Ga -0.002 -1.733 1.955", "P 1.938 2.355 2.065", "P -1.942 2.354 2.064", "Ga -0.003 -0.031 -3.798", "Ga 1.943 2.727 -1.857", "Ga -1.948 2.727 -1.856", "Ga 1.981 -2.809 -1.807", "Ga -1.985 -2.808 -1.808", "Ga 3.913 -0.203 0.157", "Ga -3.916 -0.203 0.157", "P -0.002 -0.472 3.970", "P 1.937 -3.136 2.023", "P -1.942 -3.136 2.023", "Ga -0.002 3.772 2.006"], "at_the_reference": ["Ti 0.000 0.000 0.000", "P 0.000 1.395 -1.939", "P 0.000 1.393 1.939", "P 1.960 -1.379 0.001", "P -1.960 -1.379 0.001", "Ga 0.001 -0.012 -3.881", "Ga 0.001 -0.013 3.881", "Ga 3.893 0.036 0.001", "Ga -3.893 0.036 0.001", "Ga 1.936 -2.744 -1.979", "Ga -1.935 -2.744 -1.979", "Ga -1.935 -2.745 1.981", "Ga 1.936 -2.745 1.981", "Ga 1.964 2.767 -1.947", "Ga 1.964 2.766 1.948", "Ga -1.964 2.767 -1.947", "Ga -1.963 2.766 1.948"]}, "run_times": ["r²SCAN relaxation of the perfect crystal, in VASP (2 atoms): 101 s on 16 vCPUs (AMD EPYC).", "a search of a boundary's structures on the learned potential PET-MAD (36 atoms): 53 s on 16 vCPUs (AMD EPYC).", "r²SCAN relaxation of a fault, with single points of it and of the perfect crystal, in VASP (36 atoms): 2,203 s on 32 vCPUs (AMD EPYC).", "a search of a guest's sites and forms on the learned potential PET-MAD (216 atoms): 94 s on 16 vCPUs (Intel Xeon).", "r²SCAN runs of the wide cell without a guest, in VASP, 2 runs (216 atoms): 466 to 2,933 s each on 32 vCPUs (AMD EPYC).", "r²SCAN relaxation and single point of a guest at one site, in VASP, 5 runs (216 atoms): 2,804 to 4,781 s each on 32 vCPUs (AMD EPYC, Intel Xeon).", "HSE06 single points on r²SCAN's structures, in VASP, 3 runs (216 atoms): 2,571 to 5,013 s each on 32 vCPUs (AMD EPYC).", "PBEsol search for the perfect crystal's volume, in VASP (2 atoms): 11 s on 16 vCPUs (AMD EPYC).", "PBEsol single points on r²SCAN's structures, in VASP, 3 runs (216 atoms): 2,089 to 2,834 s each on 32 vCPUs (AMD EPYC, Intel Xeon)."]}